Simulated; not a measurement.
{"property": "segregation of a dopant, solute or vacancy to a planar fault", "host": "Au", "host_structure": "fcc", "fault": "top of the slip by 1/6[1 1 -2] on (1 1 1)", "guest": "Hf on a site of Au", "series": ["Guests on sites of Au at the top of the slip by 1/6[1 1 -2] on (1 1 1) in fcc Au"], "definition": "A segregation energy is that of the cell with the guest at a site, less that with it at the reference, 10.8 Å from the fault's middle. A negative one means that the fault binds the guest. The crystal has slipped by 0.55 of the vector, where its energy is highest, so a negative one lowers the barrier to slip.", "method": "r²SCAN, with plane waves and PAW, in a fixed periodic cell of 108 sites, in which the faults lie 22 Å apart and the guest 10.1 Å from its images. The learned potential PET-MAD, which knows no charge, relaxed 15 starts, with the guest or its neighbours pushed off each site. r²SCAN relaxed every atom, from each ideal site, keeping each start's symmetry, with each atomic plane's centre held sideways. The plane waves faded out smoothly about a cutoff of 420 eV, with Gaussian smearing of 0.2 eV, and energies are taken to zero width. It was relaxed on 4×4×1 k-points, and its energy is on 6×6×2. The DFT code's search for lower electronic states ran on each final structure, on the coarser mesh, and included magnetic ones. PBEsol and RPBE repeated the main sites as single points on r²SCAN's structures, at 330 and 330 eV. The structures were scaled by 0.990 for PBEsol and 1.018 for RPBE, which brings the pure host to that functional's own volume. There is no spin–orbit coupling, and no vibration or temperature. Neighbours are listed out to 3.56 Å, or to 1.22 times the nearest one's distance if that is more.", "known_errors": "These segregation energies haven't been checked against measurements. Wider or longer cells, or denser k-meshes, moved the energies of ten substitutional solutes in nonmagnetic elemental metals by 0.005 eV (5%) on average, and at most by 0.02. Larger cells weren't tried in compounds. A search with three times the starts and no symmetry changed one of 13 cases drawn at random, none of them an interstitial, by over 0.01 eV. That was Ni in TiN, by 0.06, which can leave its site in several directions. A metal's expansion is an estimate, corrected by the finer mesh's stress and a guessed stiffness, and can differ by 0.05 Å from its relaxed structure's.", "segregation_energy_on_the_site_nearest_the_fault's_middle_eV": {"r2SCAN": 0.068, "PBEsol": 0.06, "RPBE": 0.061}, "agreement": "The methods agree on the sign. They span 0.008, or 13% of their mean size.", "lowest_site_near_the_fault": {"height_ang": -3.62, "segregation_energy_eV": {"r2SCAN": -0.006, "PBEsol": -0.01, "RPBE": -0.007}}, "sites": [{"height_ang": -1.23, "segregation_energy_eV": {"r2SCAN": 0.068, "PBEsol": 0.06, "RPBE": 0.061}, "r2SCAN": {"without_the_guest": {"neighbours_ang": "2 Au at 2.857, 6 Au at 2.916, 3 Au at 2.924, 1 Au at 3.462", "bader_charge_e": 0.0}, "neighbours_ang": "2 Au at 2.837, 6 Au at 2.892, 1 Au at 2.910, 2 Au at 2.918, 1 Au at 3.415, 1 Au at 3.542", "move_off_the_site_ang": 0.03, "bader_charge_e": 2.0, "segregation_on_the_coarser_mesh_eV": 0.041}}, {"height_ang": -3.62, "segregation_energy_eV": {"r2SCAN": -0.006, "PBEsol": -0.01, "RPBE": -0.007}, "r2SCAN": {"without_the_guest": {"neighbours_ang": "9 Au at 2.916, 3 Au at 2.924", "bader_charge_e": 0.0}, "neighbours_ang": "4 Au at 2.888, 5 Au at 2.897, 3 Au at 2.902", "move_off_the_site_ang": 0.01, "bader_charge_e": 1.99, "segregation_on_the_coarser_mesh_eV": -0.021}}, {"height_ang": -6.0, "segregation_energy_eV": {"r2SCAN": 0.004}, "r2SCAN": {"without_the_guest": {"neighbours_ang": "12 Au at 2.916", "bader_charge_e": 0.0}, "neighbours_ang": "9 Au at 2.893, 3 Au at 2.898", "move_off_the_site_ang": 0.0, "bader_charge_e": 1.99, "segregation_on_the_coarser_mesh_eV": 0.003}}, {"height_ang": -8.38, "segregation_energy_eV": {"r2SCAN": 0.002}, "r2SCAN": {"without_the_guest": {"neighbours_ang": "12 Au at 2.916", "bader_charge_e": 0.0}, "neighbours_ang": "8 Au at 2.892, 4 Au at 2.897", "move_off_the_site_ang": 0.0, "bader_charge_e": 1.99, "segregation_on_the_coarser_mesh_eV": -0.001}}, {"height_ang": -10.76, "role": "the reference", "stands_at_eV": 0.0, "r2SCAN": {"without_the_guest": {"neighbours_ang": "12 Au at 2.917", "bader_charge_e": 0.0}, "neighbours_ang": "8 Au at 2.893, 4 Au at 2.897", "move_off_the_site_ang": 0.0, "bader_charge_e": 1.99}}], "change_in_the_fault's_energy_for_each_percent_of_those_sites_mJ_per_m2": {"about": "It's an estimate for dilute guests spread at random, with no segregation. One part sums the energies on the 6 atomic planes of Au nearest the fault, and is uncertain by about 0.7, from the reference alone. The other is from the fault's own stress, as each per cent changes the lattice by +0.048%, taken as alike along all axes.", "r2SCAN": 4.1, "its_parts": {"from_the_sites": 2.9, "from_the_lattice": 1.2}}, "relaxation_volume_at_the_reference_from_the_cell's_pressure_r2SCAN_ang3": 2.6, "clean_fault_r2SCAN": {"energy_mJ_per_m2": 76.1, "expansion_along_the_normal_ang": 0.09, "volume_for_each_site_ang3": 17.62}, "perfect_crystal_r2SCAN": {"space_group": "Fm-3m (225)", "unstrained_cell_to_which_the_indices_refer": {"a_ang": 4.124, "b_ang": 4.124, "c_ang": 4.124, "alpha": 90.0, "beta": 90.0, "gamma": 90.0}, "bulk_modulus_at_fixed_shape_and_sites_GPa": 154}, "structures_r2SCAN": {"about": "The atoms are those nearest the guest, in Å from it, with z along the fault's normal.", "cell_ang": [[8.749, -5.051, 0.0], [0.0, 10.103, 0.0], [0.802, 0.463, 21.524]], "at_a_height_of_-1.23_ang": ["Hf 0.000 0.000 0.000", "Au 0.800 -1.230 2.428", "Au -0.665 1.308 2.428", "Au 1.442 2.504 -0.030", "Au 2.890 -0.003 -0.030", "Au 1.444 -2.505 -0.021", "Au -1.447 2.503 -0.021", "Au -1.438 -2.512 -0.033", "Au -2.894 0.011 -0.033", "Au -1.441 -0.832 -2.387", "Au 1.445 -0.835 -2.394", "Au -0.001 1.669 -2.394", "Au -2.094 -1.209 2.412", "Au 2.239 1.293 2.421", "Au 0.000 -3.387 -2.434", "Au -2.933 1.694 -2.434", "Au 2.932 1.693 -2.442", "Au -0.657 -3.755 2.440", "Au -3.581 1.308 2.440", "Au 3.727 -1.227 2.442", "Au 0.801 3.841 2.442", "Au -0.655 -0.378 4.828", "Au 2.265 -3.757 2.430", "Au -2.121 3.840 2.430", "Au -0.003 5.047 -0.024", "Au 4.370 -2.526 -0.024", "Au 4.372 2.524 -0.032", "Au 2.914 -3.368 -2.419", "Au -1.460 4.207 -2.419", "Au -4.379 -0.843 -2.423"], "at_the_reference": ["Hf 0.000 0.000 0.000", "Au 1.445 -2.503 0.000", "Au -1.445 2.503 0.000", "Au 1.446 2.505 -0.001", "Au 2.893 0.000 -0.001", "Au -1.446 -2.505 0.001", "Au -2.893 0.000 0.001", "Au 1.446 0.835 2.364", "Au -1.446 -0.835 -2.364", "Au -0.001 -1.674 2.365", "Au 1.450 -0.836 -2.365", "Au -1.450 0.836 2.365", "Au 0.001 1.674 -2.365", "Au 2.934 1.694 -2.404", "Au -2.934 -1.694 2.404", "Au -0.001 -3.390 -2.403", "Au 2.936 -1.694 2.403", "Au -2.936 1.694 -2.403", "Au 0.001 3.390 2.403", "Au 2.914 3.368 2.383", "Au -4.373 -0.839 -2.383", "Au 4.373 0.839 2.383", "Au -2.914 -3.368 -2.383", "Au -4.375 -2.526 0.000", "Au 0.000 -5.051 0.000", "Au -4.375 2.526 0.000", "Au 1.456 -0.842 4.763", "Au 0.001 -1.682 -4.763", "Au -0.001 1.682 4.763", "Au -1.456 0.842 -4.763"]}, "run_times": ["r²SCAN relaxation of the perfect crystal, in the DFT code (1 atoms): 12 s on 8 vCPUs (AMD EPYC).", "r²SCAN single points of the perfect crystal, in the DFT code (9 atoms): 137 s on 8 vCPUs (AMD EPYC).", "r²SCAN relaxations and single points along a slip, in the DFT code, 2 runs (9 atoms): 99 to 1,285 s each on 16 vCPUs (AMD EPYC).", "a search of a guest's sites and forms on the learned potential PET-MAD (108 atoms): 39 s on 16 vCPUs (AMD EPYC).", "r²SCAN runs of the wide cell without a guest, in the DFT code, 2 runs (108 atoms): 139 to 742 s each on 16 vCPUs (AMD EPYC, Intel Xeon 6975P-C).", "r²SCAN relaxation and single point of a guest at one site, in the DFT code, 5 runs (108 atoms): 2,013 to 3,208 s each on 16 vCPUs (AMD EPYC 9755, Intel Xeon 6975P-C, Intel Xeon Platinum 8488C).", "PBEsol search for the perfect crystal's volume, in the DFT code (1 atoms): 5 s on 8 vCPUs (AMD EPYC).", "PBEsol single points on r²SCAN's structures, in the DFT code, 3 runs (108 atoms): 323 to 967 s each on 16 vCPUs (AMD EPYC 9755, Intel Xeon 6975P-C).", "RPBE search for the perfect crystal's volume, in the DFT code (1 atoms): 5 s on 8 vCPUs (AMD EPYC).", "RPBE single points on r²SCAN's structures, in the DFT code, 3 runs (108 atoms): 391 to 772 s each on 16 vCPUs (AMD EPYC, Intel Xeon, Intel Xeon 6975P-C)."]}